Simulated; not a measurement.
{"what": "One Ar atom of 25 eV hits hydroxylated monoclinic HfO₂(-111), with 2.3 terminal OH and 2.3 bridging OH per nm², after adding 3.1 HF per nm², along the normal, as an ion from a plasma would", "aimed_at": "a point 0.1 Å from the highest Hf atom", "series": "Other records change one of the energy, the projectile, the angle, the aim and the surface.", "method": "Born–Oppenheimer dynamics on r²SCAN forces from plane-wave PAW DFT in VASP, at a cutoff of 400 eV, with the PAW files H_GW, O_GW_new, Hf_sv_GW, F_GW_new and Ar_GW, the Γ point, Gaussian smearing of 0.08 eV and no dipole correction. Our script moved the atoms by velocity Verlet, with a varying time step. The slab was relaxed in r²SCAN, to forces of 0.03 eV/Å, and starts at rest, with no thermal or zero-point motion. The Ar arrives as a neutral atom with 25 eV far from the surface, and stands for an ion that has been neutralised on its way in. The atoms at the slab's back are on weak springs, with friction and a mass of at least 16 daltons, so that they take up the shock as a deep solid would. Atoms over 4.6 Å to the side of the first contact have a weaker friction, which takes up what would have spread sideways, unless the projectile has touched them or they're off their sites. Spin-polarised states are tried as atoms come loose. They're also tried every 70 steps while a bond is broken. From 134 fs on, up to 32 more trials come every four steps while a recoil of B, C, N, O, S, Se, Mo or W that has been torn from its bonds has no moment, or has come back with a high spin (when a lower one is tried), and up to 20 of them every ten steps while a bond is broken and there's no spin. A torn recoil counts as loose. If a trial's state is lower, and the atom or group that gains the moment is loose, that gets the difference back as motion, having been pulled back by too high a state. Otherwise the difference is lost. Whatever comes clear of the slab is taken out of the cell, and its energy is corrected for the rest of its way by calculating it and the slab apart. The run ends 60 fs after the last atom had 1 eV or was on its way out, or at a limit of time or steps. It goes on for up to 510 fs after the hardest collision while a halogen, or a projectile heavier than He, is driven in and most of the energy is potential, since it may then rebound. If a bond has changed, an atom other than H is over 2 Å from its place, or the slab has gained or lost an atom, it's then relaxed with its back held, which is a sudden quench.", "surface": "The slab was cut from the bulk crystal, with 3 trilayers, of which the lowest is held. Water was split on it, at places that were sought with the learned potential PET-MAD and ranked in r²SCAN+rVV10. Its back has the same ending, which is held too. A terminal OH can lean over to bridge two Hf at almost no change of energy, so an adsorbate can move it. On the like face of ZrO₂ every OH is bridging. The modified layer is the lowest of 6,518 structures that a search on learned potentials tried, of which r²SCAN+rVV10 in our DFT code relaxed and ranked the best. It needn't be the form that a plasma leaves. For this impact it was thickened by 3.2 Å of its crystal. The cell is Hf₄₈O₁₀₂F₄H₁₆, over 131 Å², and 14.5 Å thick. Here only 39 atoms count as its back, and the rest are free. Before the impact, as judged by distance, 4 of the cell's 4 F atoms are already bonded to the host.", "known_errors": "This is one trajectory, and no yield or mean. The first collision changes smoothly with the aim and the energy, but what leaves and what damage stays can change wholly with a shift of a few tenths of an Å, as a real surface's vibrations would bring. The surface is undamaged, where one under a plasma is soon disordered. The electrons stay in their ground state, so an ion's neutralisation energy and any heating of the electrons are left out. Along the part of its path that lies no more than 1 Å outside the slab, Lindhard and Scharff's formula puts the projectile's loss to them at 1.0 eV (4% of its energy), which is only a rough guide for so slow an atom, and ignores the slab's gap, which should lessen it. The usual cells' sizes and frictions were tested with the learned potential NEP89 and a ZBL repulsion, on 780 impacts of Ar at 25 to 75 eV on 13 surfaces, against cells of about 800 to 1,500 atoms, which for the amorphous ones were wider but no deeper. The projectile's fate was the same in 97%, and the energy that it kept differed by a mean 0.4% of the impact's. Where either cell lost an atom off its top, both lost as many in about 70%. The counts of broken bonds differed by 28% of their mean. This sort of impact hasn't been checked against measurements.", "doubts": ["Some of these results are doubtful; see the notes after them."], "depths": "Depths count down from the host's top, which is the highest atom of its own elements in the slab at rest, outside any loose molecule, and are negative above that. Bonds are judged by distance.", "first_atoms_near_the_line_of_flight_in_r²SCAN": [{"atom": "F", "depth_Å": -0.34, "off_the_line_by_Å": 0.69, "bonded_to": "1 Hf", "its_shortest_bond_Å": 1.73, "Bader_charge_e": -0.75}, {"atom": "Hf", "depth_Å": 1.58, "off_the_line_by_Å": 0.1, "bonded_to": "6 O and 1 F", "its_shortest_bond_Å": 2.0, "Bader_charge_e": 2.72}, {"atom": "O", "depth_Å": 0.76, "off_the_line_by_Å": 1.95, "bonded_to": "2 Hf and 1 H", "its_shortest_bond_Å": 0.97, "Bader_charge_e": -1.37}, {"atom": "O", "depth_Å": 1.83, "off_the_line_by_Å": 1.99, "bonded_to": "3 Hf", "its_shortest_bond_Å": 1.99, "Bader_charge_e": -1.28}], "outcome_in_r²SCAN": "The Ar is reflected, and keeps 1.77 eV (7.1% of its energy). Knocked off the top: H₂O and HF. Once relaxed, atoms of the slab that have moved by over 1 Å: none. The furthest move is 0.69 Å. Bonds between its remaining atoms that are broken: 1 O–H. New ones: 1 O–H (0.99 Å).", "the_trajectory_in_r²SCAN": {"fs": 259, "steps": 189, "the_projectile's_greatest_depth_Å": -0.13, "its_closest_approaches_Å": {"F": 1.61, "H": 2.1, "Hf": 2.2, "O": 2.12}, "what_came_clear": [{"what": "H₂O", "through": "the top", "clear_after_fs": 116, "from_depths_Å": [0.0, -0.3, -0.4], "kinetic_energy_far_away_eV": 3.5, "degrees_from_the_normal": 58, "cost_of_the_rest_of_its_way_when_taken_out_eV": 0.13, "kinetic_energy_of_spinning_and_vibrating_then_eV": 0.28}, {"what": "Ar", "through": "the top", "clear_after_fs": 192, "kinetic_energy_far_away_eV": 1.77, "degrees_from_the_normal": 20, "turned_by_degrees": 160, "cost_of_the_rest_of_its_way_when_taken_out_eV": 0.02}, {"what": "HF", "through": "the top", "clear_after_fs": 200, "from_depths_Å": [0.0, -0.3], "kinetic_energy_far_away_eV": 0.43, "degrees_from_the_normal": 13, "cost_of_the_rest_of_its_way_when_taken_out_eV": 0.18, "kinetic_energy_of_spinning_and_vibrating_then_eV": 0.03}], "greatest_kinetic_energy_of_one_of_the_slab's_atoms_eV": {"O": {"in_the_trajectory": 3.88, "from_a_head-on_collision_of_two_free_atoms": 20.42}, "Hf": {"in_the_trajectory": 1.55, "from_a_head-on_collision_of_two_free_atoms": 14.94}, "H": {"in_the_trajectory": 0.7, "from_a_head-on_collision_of_two_free_atoms": 2.4}, "F": {"in_the_trajectory": 11.64, "from_a_head-on_collision_of_two_free_atoms": 21.84}}, "where_the_energy_is_at_the_end_eV": {"the_motion_of_all_that_left": 6.01, "the_motion_of_all_that_stayed": 6.49, "potential_energy": 10.01, "taken_up_by_friction": 3.19, "lost_by_the_total's_error": -0.7}, "some_steps": {"columns": ["fs", "the projectile's depth, Å", "its kinetic energy, eV", "its nearest atom, Å", "the slab's kinetic energy, eV", "the potential energy, eV"], "rows": [[1.2, -3.51, 25.02, "F 3.25", 0.0, -0.02], [7.1, -2.86, 24.88, "F 2.62", 0.0, 0.11], [13.0, -2.22, 23.35, "F 2.02", 0.06, 1.56], [20.4, -1.51, 13.89, "F 1.61", 3.55, 7.57], [29.8, -0.93, 7.59, "F 2.17", 12.13, 5.29], [42.0, -0.39, 4.56, "O 2.12", 11.38, 9.1], [58.3, -0.13, 2.66, "O 2.22", 14.07, 8.4], [96.4, -0.74, 1.64, "H 2.40", 10.62, 12.65], [118.4, -1.31, 1.74, "H 2.53", 7.96, 11.2], [140.4, -1.92, 1.78, "H 2.91", 8.08, 10.79], [181.6, -3.06, 1.79, "H 3.15", 5.94, 12.24], [221.9, null, null, null, 7.01, 10.03]]}}, "the_hardest_collision": {"about": "The step with the greatest force on the projectile, before anything had left. Its potential energy counts from the slab at rest and the projectile far away, and is a single point in each method on r²SCAN's structures.", "fs": 20.4, "depth_Å": -1.51, "nearest_atom": "F", "distance_Å": 1.61, "r²SCAN_force_eV_per_Å": 24.5, "the_projectile's_kinetic_energy_eV": 13.89, "potential_energy_eV": {"r²SCAN": 7.57, "r²SCAN+rVV10": 7.45, "PBEsol": 7.15, "RPBE": 7.93}, "the_methods'_spread": "0.78 eV, which is 3% of the impact's energy"}, "afterwards": {"about": "The slab was relaxed in r²SCAN to forces of 0.04 eV/Å, which can leave a few tenths of an eV of strain. The lasting energy is that of this slab, and of each atom or group that was taken out, relaxed and at rest, over the untouched slab's and the free projectile's. The other methods' are single points on r²SCAN's structures.", "lasting_energy_eV (negative is downhill)": {"r²SCAN": 3.33, "r²SCAN+rVV10": 3.62, "PBEsol": 3.29, "RPBE": 2.09}, "methods_on_its_sign": "they agree", "starting_places_with_no_like_atom_within_1_Å": "1 O, 1 F and 3 H"}, "starting_structure": {"about": "36 atoms at and beneath the first contact, relaxed in r²SCAN. All places are in Cartesian Å, with x and y from the aim, and z from the host's top. The line of flight crosses x = y = 0 at z = -1.58.", "cell": [[11.87, 0.0, 0.0], [-4.945, 11.033, 0.0], [0.0, 0.0, 28.5]], "r²SCAN_gap_on_these_k-points_eV": 4.78, "atoms": ["H -2.26 -0.85 0.38", "H 3.86 3.06 0.39", "H -1.64 4.75 0.36", "F -0.65 -0.21 0.34", "H -3.92 -0.80 0.28", "H 2.22 2.94 0.26", "H 1.70 -1.22 0.16", "F 0.67 3.55 0.06", "H -4.15 2.17 0.04", "O 3.11 2.55 0.00", "O -3.08 -1.24 -0.02", "H -3.06 4.14 -0.06", "O -3.91 2.75 -0.70", "O 1.72 -0.91 -0.76", "O 4.46 -2.01 -1.27", "O -1.18 1.81 -1.35", "O -1.05 -2.04 -1.57", "Hf -0.09 -0.03 -1.58", "O 1.26 1.55 -1.83", "O 1.49 -3.46 -1.85", "Hf 0.07 3.38 -1.89", "Hf -0.56 -3.97 -2.06", "Hf 3.13 2.10 -2.19", "O -4.17 0.23 -2.20", "Hf -3.02 -1.59 -2.21", "O 2.07 3.95 -2.24", "Hf 2.69 -1.86 -2.37", "Hf -2.92 1.81 -2.42", "O 3.68 0.12 -2.69", "O -1.97 3.82 -2.73", "O -2.67 -3.55 -2.84", "O -1.78 0.00 -2.96", "O 0.97 -0.94 -3.22", "O 0.11 3.01 -3.96", "Hf 0.95 -1.25 -5.24", "O -0.17 0.54 -5.30"]}, "notes_on_the_results": {"doubts": ["The total energy rose by up to 0.70 eV (3% of the impact's energy)."]}, "run_times": ["r²SCAN relaxation in VASP (170 atoms): 2,441 s on 32 vCPUs (Intel Xeon).", "single points of a free atom or molecule in VASP, in several spin states (r²SCAN), 3 runs (1 to 3 atoms): 32 to 140 s each on 16 vCPUs (AMD EPYC).", "a leg of a r²SCAN trajectory in VASP, 5 runs (171 atoms): 2,412 to 7,394 s each on 32 vCPUs (AMD EPYC, Intel Xeon).", "single points in VASP (r²SCAN, r²SCAN+rVV10, PBEsol, RPBE), 3 runs (165 to 171 atoms): 521 to 876 s each on 32 vCPUs (AMD EPYC, Intel Xeon).", "single points of a free atom or molecule in VASP, in several spin states (r²SCAN, r²SCAN+rVV10, PBEsol, RPBE), 3 runs (1 to 3 atoms): 54 to 91 s each on 16 vCPUs (AMD EPYC).", "r²SCAN relaxation in VASP, after an impact (165 atoms): 7,210 s on 32 vCPUs (AMD EPYC).", "r²SCAN relaxation in VASP, after an impact, 2 runs (2 to 3 atoms): 68 to 113 s each on 4 vCPUs (AMD EPYC).", "r²SCAN single point in VASP, with Bader's charges by critic2 (170 atoms): 621 s on 32 vCPUs (AMD EPYC)."]}